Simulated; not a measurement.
{"property": "how strain changes a point defect's energies", "host": "wurtzite ZnO", "formula": "ZnO", "defect": "Hg on a site of Zn", "symbol": "Hg_Zn", "method": "Plane-wave PAW DFT, in a supercell of 140 sites with one k-point away from Γ, Gaussian smearing of 0.01 eV and no symmetry, at 0 K and without vibrations, dispersion or spin–orbit coupling. Each charge starts from its own lowest site, structure and spin, which a search of many sites, rebonded shapes and random moves had found in r²SCAN and HSE06, without strain. HSE06 relaxed the atoms to 0.005 eV/Å without strain, and to 0.01 at each strain of the series. DD-r²SCAN and r²SCAN each moved the atoms again, without strain. Each method has its own lattice and elastic constants, and its cutoff's middle is 510 eV in HSE06, 570 eV in DD-r²SCAN and 570 eV in r²SCAN. DD-r²SCAN is a dielectric-dependent global hybrid on r²SCAN, whose 23.1% of exact exchange is the inverse of r²SCAN's optical permittivity. Each relaxed cell was searched for lower electronic states. A strained one starts from the unstrained structure and magnetic order, so another form may come lower under strain. Dipoles come from the stress less the perfect supercell's, averaged over the defect's own symmetry.", "known_error": "Against measurements, and as a share of their mean size, HSE06 missed the volumes of 12 dopants in Si, Ge, GaAs and diamond by 20% on average, the pressure shifts of 16 levels in Si, Ge, GaAs and InP by 19%, and the traceless dipoles of 6 defects in Si and diamond by 26%, with every clear sign right. Most of those levels' shifts are largely the band's own. No other host was checked, and so no oxide or nitride.", "definitions": "Strain and stress are positive in tension. The conventional cell's a lies along x and its b in the plane of x and y, and tensors are listed as xx, yy, zz, yz, xz and xy. The elastic dipole is minus the formation energy's slope in the strain, with the atoms' chemical potentials fixed. The relaxation volume is that energy's slope in the pressure, where 1 Å³ is 6.24 meV/GPa. It's the crystal's change of volume at a fixed number of sites. An atom's listed neighbours are only its nearest, and may leave out bonds that are over about a tenth longer. Under biaxial strain the crystal is a film on the named plane with a free face, and under uniaxial stress a bar along the named direction with free sides, both by linear elasticity. The values hold only for the printed form and its copies under the host's symmetry. Any form on an unlike site or along an unlike bond (basal instead of along c, or the reverse) wasn't strained, though it can lie close in energy and have slopes of the other sign.", "notes": [], "host_crystal": {"space_group": "P6_3mc", "a_b_c_Å": {"HSE06": [3.249, 3.249, 5.221], "DD-r²SCAN": [3.226, 3.226, 5.176], "r²SCAN": [3.236, 3.236, 5.211]}, "volume_per_atom_Å3": {"HSE06": 11.94, "DD-r²SCAN": 11.66, "r²SCAN": 11.81}, "bulk_modulus_GPa": {"HSE06": 145, "DD-r²SCAN": 158, "r²SCAN": 150}, "elastic_constants_in_HSE06_GPa": {"C11": 213, "C12": 121, "C13": 105, "C33": 219, "C44": 43, "C66": 46}, "band_gap_eV": {"HSE06": 2.52, "DD-r²SCAN": 3.41, "r²SCAN": 1.26}, "gap_under_pressure_meV_per_GPa": {"HSE06": 16.1, "DD-r²SCAN": 15.4, "r²SCAN": 10.3}}, "states": [{"charge": 0, "net_spin_μB": 0, "structure_in_HSE06": {"point_group_within_0.1_Å": "3m", "in_words": "One Hg has 4 O at 2.21 to 2.23 Å, and lies on a site of Zn, which in the perfect crystal has 4 neighbours at a mean 1.98 Å.", "nearest_atoms_Å": ["Hg 0.00 0.00 0.00", "O -1.81 1.06 -0.71", "O 0.00 -2.09 -0.71", "O 1.81 1.05 -0.71", "O 0.00 0.00 2.23"]}, "Bader_charges_and_volumes_in_HSE06": "Hg +0.98 e and 19.4 Å³; the perfect host's O -1.31 e and 13.4 Å³; the perfect host's Zn +1.31 e and 10.4 Å³", "elastic_dipole_eV": {"HSE06": [8.4, 8.4, 8.4, 0.0, 0.0, 0.0], "DD-r²SCAN": [8.9, 8.9, 9.0, 0.0, 0.0, 0.0], "r²SCAN": [8.7, 8.7, 8.9, 0.0, 0.0, 0.0]}, "relaxation_volume_Å3": {"HSE06": 9.3, "DD-r²SCAN": 9.1, "r²SCAN": 9.4}, "slopes_of_the_formation_energy": {"meV_per_%_of_biaxial_strain": {"(0 0 1)": {"HSE06": -87, "DD-r²SCAN": -86, "r²SCAN": -85}}, "meV_per_%_of_strain_under_uniaxial_stress": {"[1 0 0]": {"HSE06": -25, "DD-r²SCAN": -24, "r²SCAN": -22}}}}], "agreement_of_the_methods": "Each of the defect's volumes and slopes has 3 methods. Of the 3 that aren't close to zero, they agree on every sign, and their range is a median 3% of the largest size.", "series_in_HSE06": {"hydrostatic_pressure": {"volume_change_%": [-1.5, 0.0, 1.5], "pressure_GPa": [2.25, 0.0, -2.1], "band_gap_eV": [2.559, 2.524, 2.489], "charge_0": {"change_in_formation_energy_meV": [128, 0, -124], "mean_distance_from_Hg_to_its_4_nearest_O_Å": [2.208, 2.216, 2.224]}}, "biaxial_strain_on_(0 0 1)": {"strain_%": [-2.0, -1.0, 0.0, 1.0, 2.0], "stress_GPa": [-4.88, -2.39, 0.0, 2.27, 4.43], "volume_change_per_unit_strain": 1.04, "band_gap_eV": [2.508, 2.519, 2.524, 2.523, 2.516], "charge_0": {"change_in_formation_energy_meV": [161, 84, 0, -89, -180], "mean_distance_from_Hg_to_its_4_nearest_O_Å": [2.203, 2.209, 2.216, 2.223, 2.231]}}, "uniaxial_stress_along_[1 0 0]": {"strain_%": [-1.0, 0.0, 1.0], "stress_GPa": [-1.33, 0.0, 1.3], "volume_change_per_unit_strain": 0.29, "band_gap_eV": [2.506, 2.524, 2.507], "charge_0": {"change_in_formation_energy_meV": [23, 0, -26], "mean_distance_from_Hg_to_its_4_nearest_O_Å": [2.214, 2.216, 2.218]}}}, "run_times": ["HSE06 relaxation and search for lower states of the perfect supercell, in the DFT code (140 atoms): 24 s on one H200.", "HSE06 relaxation and search for lower states, in the DFT code (140 atoms): 26 s on one H100.", "HSE06 relaxations and searches for lower states under strain of the perfect supercell, in the DFT code (140 atoms): 40 s on one H100.", "HSE06 relaxations and searches for lower states under strain of the perfect supercell, in the DFT code, 2 runs (140 atoms): 40 to 72 s each on one H200.", "HSE06 relaxations and searches for lower states under strain, in the DFT code (140 atoms): 165 s on one H100.", "DD-r²SCAN relaxation and search for lower states of the perfect supercell, in the DFT code (140 atoms): 31 s on one H200.", "DD-r²SCAN relaxation and search for lower states, in the DFT code (140 atoms): 35 s on one H100.", "r²SCAN relaxation and search for lower states of the perfect supercell, in the DFT code (140 atoms): 112 s on 8 vCPUs (AMD EPYC).", "r²SCAN relaxation and search for lower states, in the DFT code (140 atoms): 145 s on 8 vCPUs (AMD EPYC)."]}